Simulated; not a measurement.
{"material": "Pm-3m TaIr₃(100) on I4₁/amd Mg₂NF(001)", "family": "metals on semiconductors and insulators", "design": {"substrate": "Mg2NF", "film": "TaIr3", "fit": 1}, "method": "One abrupt interface between two stoichiometric slabs in vacuum, at 0 K, with the film strained to the substrate. Indices are on the axes of each space group's standard setting. Each crystal was relaxed beforehand in r²SCAN+rVV10 in VASP. The learned potential PET-MAD ranked its faces and endings, and with D3 chose the arrangement, and but for magnetic metals and some other magnets set the film's thinning and inner displacements and each slab's far face, which DFT holds as they are. r²SCAN+rVV10 in our DFT code (PAW, 480 eV, dipole correction) relaxed up to 6 Å on each side of the interface, and the same atoms of each slab alone, for up to three pairs of endings. The values are those of the pair with the highest work of separation less the cost of its two cuts, which is the potential's less what the bare slabs gain in DFT. Band edges are those of the unstrained bulk crystals in HSE06, plus any spin–orbit shift from r²SCAN in VASP, lined up by the atoms' potentials in each slab's middle, and followed to the interface along any field there.", "check_against_measurements": {"summary": "The barriers were compared with published measurements on 249 pairs, whatever face was measured and with a pair's two barriers related by its measured gap, and were 0.45 eV off for electrons and 0.53 for holes (root mean square), with the largest misses on wide gaps. Their differences between two substrates under one metal beat predicting none, though for electrons only narrowly without the gaps of over 5 eV, but those between two metals on one substrate didn't: they were 0.44 eV off against 0.38, though 70% of those measured at 0.2 eV or more had the right sign. The works were compared with those of 62 pairs, mostly from liquid drops on ceramics or glass and then raised by 28% (the median by which the solid metals' calculated surface energies exceed their liquids' measured surface tensions), and were 0.76 J/m² too high on average, most of all on nitrides, SiC and diamond, and their differences were worse than predicting none (1.04 against 0.54 J/m²). The dipole is unchecked. Where two metals' barriers were calculated to differ by 0.65 eV or more, the measured difference was typically a third of that, so a ranking of metals is the calculation's, and may not hold in real contacts. The 25 electron barriers that were calculated at 0.6 eV or less, with 1.5 eV or more for holes, were 0.5 eV too low on average. About a fifth of the library was added after this comparison: most of its magnets, ordered alloys and semimetals, every crystal of over 24 atoms, and those with Pr, Nd or a noble gas. Eleven electron barriers with those metals, seven of them Cr's, were then 0.77 eV off, or 0.43 without Cr on BN, which was 2.2 eV too low. Three more were stopped unfinished.", "properties": {"electron barrier": {"bar": "missed, with an error in a change of substrate of 0.63 eV, against a bar of 0.40 and 1.31 for predicting no change", "least_change_taken_as_resolved": "0.65 eV"}, "hole barrier": {"bar": "missed, with an error in a change of substrate of 0.80 eV, against a bar of 0.40 and 1.71 for predicting no change", "least_change_taken_as_resolved": "0.8 eV"}}, "failed": {"a barrier's change between two metals on one substrate": "an error of 0.44 eV, against a bar of 0.40 and 0.38 for predicting no change", "work of separation": "an error in a change of 1.04 J/m², against a bar of 0.45 and 0.54 for predicting no change"}}, "known_limit": "Against measurements of liquid metals on crystals with a gap, this method's works of separation did worse than predicting no change. They are those of ideal, clean faces, and can be many times the measured ones, above all on diamond, SiC and nitrides. Our DFT code often warns that a k-mesh, which is shifted off Γ, lacks the crystal's symmetry. For 107 bulk crystals with that warning, the HSE06 gaps were within 0.1 eV of VASP's. Its effect on the slabs is untested.", "warnings": ["Nothing tests how far the two crystals would react in time, or whether this interface could be grown. Other faces, endings or oxygen contents can give very different values."], "substrate": {"formula": "Mg2NF", "space_group": "I4_1/amd", "lattice_lengths_A": [4.156, 4.156, 9.986], "face": "(001)", "cells_in_the_ending": 1, "outer_planes_before_relaxing": "Mg, NF at 0.4 Å, Mg at 0.7 Å, Mg at 2.5 Å", "on_the_relaxed_bare_face": "each element's outermost atom lies at a depth of 0.0 Å for Mg, 0.1 Å for F and 0.3 Å for N", "hse06_gap_eV": 3.67, "r2scan_rvv10_gap_without_spin_orbit_coupling_eV": 2.93, "spin_orbit_coupling_included": false, "bare_ionisation_energy_eV": 4.92, "bare_electron_affinity_eV": 1.25}, "film": {"formula": "TaIr3", "space_group": "Pm-3m", "lattice_lengths_A": [3.886, 3.886, 3.886], "face": "(100)", "cells_in_the_ending": 1, "outer_planes_before_relaxing": "TaIr, Ir₂ at 1.9 Å", "on_the_relaxed_bare_face": "each element's outermost atom lies at a depth of 0.0 Å for Ta and 0.1 Å for Ir", "note": "The lattice lengths are the unstrained crystal's, and the bare levels the strained film's.", "bare_work_function_eV": 5.18}, "fit": "5 cells of TaIr₃(100) on 4 of Mg₂NF(001), with [02-1] along [100], in 69.1 Å² and 188 atoms; the film is strained by −4.3% and −4.3% in the plane and +3.1% along its normal", "values": {"electron_barrier_eV": 0.94, "hole_barrier_eV": 2.74, "work_of_separation_J_per_m2": 1.96, "shortest_distance_across_A": 2.1, "interface_dipole_eV": 2.99}, "standard_errors": {}, "definitions": {"electron_barrier_eV": "The substrate's conduction edge less the Fermi level.", "hole_barrier_eV": "The Fermi level less the substrate's valence edge.", "work_of_separation_J_per_m2": "The energy to part the interface into two relaxed slabs, with the film still strained.", "shortest_distance_across_A": "The shortest distance between an atom of the substrate and one of the film.", "interface_dipole_eV": "How far joining raises the film's levels against the substrate's, from where a common vacuum level puts them."}, "search": ["the learned potential PET-MAD, with D3's dispersion, relaxed 32 placings of 2 pairs of endings, and has a work of separation of 2.27 J/m² for this one", "Mg₂NF ends, before relaxing and in one cell of its face, in Mg, NF at 0.4 Å, Mg at 0.7 Å, Mg at 2.5 Å", "TaIr₃ ends, before relaxing and in one cell of its face, in TaIr, Ir₂ at 1.9 Å"], "other_endings": ["in the same DFT with TaIr₃ ending in Ir₂, TaIr at 1.9 Å, which ranks 0.27 J/m² behind: electron barrier 1.99 eV, hole barrier 1.68 eV, dipole +1.80 eV and work of separation 1.68 J/m², with a bare work function of 5.04 eV for TaIr₃ and Ir–N nearest across (its joined cell's furthest atom, of Ir, moved 0.71 Å)"], "bonding": "shortest distance across 2.10 Å (Ta–N, the film's atom first); contacts within 1.17 times their covalent radii and 0.7 Å of both atoms' shortest: Ta–N 5.8 per nm² at 2.10–2.11 Å, Ir–Mg 5.8 per nm² at 2.64–2.91 Å, Ta–Mg 5.8 per nm² at 2.76–3.60 Å", "structure": {"cell_A": [[8.312, 0.0, 0.0], [0.0, 8.312, 0.0], [0.0, 0.0, 44.8]], "symbols": "Mg N F Mg Mg N F Mg Mg N F Mg Mg N F Mg Mg N F Mg Mg N F Mg Mg N F Mg Mg N F Mg Mg N F Mg Mg N F Mg Mg N F Mg Mg N F Mg Mg N F Mg Mg N F Mg Mg N F Mg Mg N F Mg Mg N F Mg Mg N F Mg Mg N F Mg Mg N F Mg Mg N F Mg Mg N F Mg Mg N F Mg Mg N F Mg Mg N F Mg Mg N F Mg Mg N F Mg Mg N F Mg Mg N F Mg Mg N F Mg Mg N F Mg Mg N F Mg Ir Ir Ta Ir Ir Ir Ta Ir Ir Ir Ta Ir Ir Ir Ta Ir Ir Ir Ta Ir Ir Ir Ta Ir Ir Ir Ta Ir Ir Ir Ta Ir Ir Ir Ta Ir Ir Ir Ta Ir Ir Ir Ta Ir Ir Ir Ta Ir Ir Ir Ta Ir Ir Ir Ta Ir Ir Ir Ta Ir", "substrate_atoms": 128, "positions_from_the_learned_potential_A": [[2.07, 2.08, 7.23], [2.07, 4.16, 7.56], [4.15, 2.08, 7.29], [8.31, 8.31, 7.82], [2.08, 4.16, 9.65], [4.15, 4.16, 10.03], [2.08, 2.08, 10.09], [8.31, 2.08, 10.42], [4.16, 4.16, 12.16], [4.16, 2.08, 12.53], [2.08, 4.16, 12.53], [2.08, 2.08, 12.9], [4.16, 2.08, 14.66], [2.08, 2.08, 15.03], [4.16, 4.16, 15.03], [2.08, 0.0, 15.4], [2.08, 2.08, 17.15], [2.08, 4.16, 17.52], [4.16, 2.08, 17.52], [0.0, 0.0, 17.89], [2.08, 4.16, 19.65], [4.16, 4.16, 20.02], [2.08, 2.08, 20.02], [0.0, 2.08, 20.39], [4.16, 4.16, 22.14], [4.2, 2.07, 22.45], [2.06, 4.12, 22.7], [2.1, 1.99, 22.78], [4.27, 2.09, 24.53], [2.29, 1.98, 25.01], [0.01, 0.01, 25.03], [2.17, 8.18, 25.23], [2.07, 6.23, 7.23], [2.07, 0.0, 7.56], [4.15, 6.23, 7.29], [8.31, 4.15, 7.82], [2.08, 8.31, 9.65], [4.15, 8.31, 10.03], [2.08, 6.23, 10.09], [8.31, 6.23, 10.42], [4.16, 8.31, 12.16], [4.16, 6.23, 12.53], [2.08, 8.31, 12.53], [2.08, 6.23, 12.9], [4.16, 6.23, 14.66], [2.08, 6.23, 15.03], [4.16, 8.31, 15.03], [2.08, 4.16, 15.4], [2.08, 6.23, 17.15], [2.08, 8.31, 17.52], [4.16, 6.23, 17.52], [0.0, 4.16, 17.89], [2.08, 8.31, 19.65], [4.16, 8.31, 20.02], [2.08, 6.23, 20.02], [0.0, 6.23, 20.39], [4.16, 0.0, 22.17], [4.12, 6.24, 22.45], [2.06, 8.28, 22.73], [2.01, 6.23, 22.77], [4.05, 6.21, 24.53], [2.04, 6.05, 25.01], [8.31, 4.16, 24.4], [2.16, 4.01, 24.87], [6.23, 2.08, 7.23], [6.23, 4.16, 7.56], [8.31, 2.08, 7.29], [4.15, 8.31, 7.82], [6.23, 4.16, 9.65], [8.31, 4.16, 10.03], [6.23, 2.08, 10.09], [4.15, 2.08, 10.42], [8.31, 4.16, 12.16], [8.31, 2.08, 12.53], [6.23, 4.16, 12.53], [6.23, 2.08, 12.9], [8.31, 2.08, 14.66], [6.23, 2.08, 15.03], [8.31, 4.16, 15.03], [6.23, 0.0, 15.4], [6.23, 2.08, 17.15], [6.23, 4.16, 17.52], [8.31, 2.08, 17.52], [4.16, 0.0, 17.89], [6.23, 4.16, 19.65], [8.31, 4.16, 20.02], [6.23, 2.08, 20.02], [4.16, 2.08, 20.39], [0.0, 4.16, 22.22], [0.04, 2.04, 22.53], [6.25, 4.2, 22.69], [6.31, 2.09, 22.77], [0.08, 2.12, 24.89], [6.28, 2.26, 25.0], [4.16, 8.31, 24.41], [6.16, 0.13, 25.2], [6.23, 6.23, 7.23], [6.23, 0.0, 7.56], [8.31, 6.23, 7.29], [4.15, 4.15, 7.82], [6.23, 8.31, 9.65], [8.31, 8.31, 10.03], [6.23, 6.23, 10.09], [4.15, 6.23, 10.42], [8.31, 8.31, 12.16], [8.31, 6.23, 12.53], [6.23, 8.31, 12.53], [6.23, 6.23, 12.9], [8.31, 6.23, 14.66], [6.23, 6.23, 15.03], [8.31, 8.31, 15.03], [6.23, 4.16, 15.4], [6.23, 6.23, 17.15], [6.23, 8.31, 17.52], [8.31, 6.23, 17.52], [4.16, 4.16, 17.89], [6.23, 8.31, 19.65], [8.31, 8.31, 20.02], [6.23, 6.23, 20.02], [4.16, 6.23, 20.39], [0.0, 0.0, 22.15], [8.27, 6.27, 22.53], [6.26, 0.04, 22.76], [6.22, 6.32, 22.78], [8.24, 6.2, 24.89], [6.03, 6.33, 25.01], [4.16, 4.16, 24.24], [6.16, 4.3, 24.87], [5.83, 5.0, 37.57], [3.33, 5.83, 37.57], [4.99, 6.67, 35.67], [4.16, 4.17, 35.64], [5.83, 5.0, 33.64], [3.33, 5.84, 33.63], [5.0, 6.63, 31.64], [4.16, 4.17, 31.62], [5.84, 4.95, 29.6], [3.39, 5.85, 29.61], [5.58, 6.29, 27.04], [4.17, 4.16, 27.55], [7.49, 1.68, 37.57], [5.0, 2.51, 37.57], [6.66, 3.34, 35.67], [5.83, 0.85, 35.64], [7.49, 1.68, 33.64], [4.99, 2.51, 33.63], [6.63, 3.34, 31.63], [5.85, 0.84, 31.65], [7.4, 1.66, 29.58], [4.94, 2.49, 29.6], [6.28, 2.67, 27.04], [5.46, 0.49, 27.71], [2.5, 3.34, 37.57], [0.01, 4.17, 37.57], [1.67, 5.0, 35.67], [0.84, 2.51, 35.64], [2.5, 3.34, 33.64], [0.01, 4.17, 33.63], [1.7, 5.0, 31.63], [0.83, 2.5, 31.65], [2.49, 3.39, 29.59], [0.01, 4.17, 29.8], [2.04, 5.63, 27.05], [0.5, 2.87, 27.65], [4.17, 0.02, 37.57], [1.67, 0.85, 37.57], [3.33, 1.68, 35.67], [2.5, 7.5, 35.64], [4.16, 0.02, 33.64], [1.67, 0.85, 33.63], [3.33, 1.71, 31.64], [2.48, 7.5, 31.65], [4.17, 0.02, 29.85], [1.64, 0.94, 29.6], [2.74, 2.04, 27.05], [2.84, 7.84, 27.72], [0.84, 6.67, 37.57], [6.66, 7.5, 37.57], [0.01, 0.02, 35.67], [7.49, 5.84, 35.64], [0.84, 6.67, 33.64], [6.66, 7.5, 33.63], [0.01, 0.02, 31.58], [7.5, 5.85, 31.65], [0.93, 6.69, 29.58], [6.69, 7.4, 29.59], [0.01, 0.02, 27.73], [7.81, 5.5, 27.66]], "relaxed_positions_A": [[2.07, 2.08, 7.23], [2.07, 4.16, 7.56], [4.15, 2.08, 7.29], [8.31, 8.31, 7.82], [2.08, 4.16, 9.65], [4.15, 4.16, 10.03], [2.08, 2.08, 10.09], [8.31, 2.08, 10.42], [4.16, 4.16, 12.16], [4.16, 2.08, 12.53], [2.08, 4.16, 12.53], [2.08, 2.08, 12.9], [4.16, 2.08, 14.66], [2.08, 2.08, 15.03], [4.16, 4.16, 15.03], [2.08, 0.0, 15.4], [2.08, 2.08, 17.15], [2.08, 4.16, 17.52], [4.16, 2.08, 17.52], [0.0, 0.0, 17.89], [2.08, 4.16, 19.65], [4.16, 4.16, 20.02], [2.08, 2.08, 20.02], [0.0, 2.08, 20.39], [4.16, 4.16, 22.18], [4.19, 2.07, 22.46], [2.07, 4.13, 22.72], [2.08, 2.01, 22.84], [4.23, 2.09, 24.57], [2.24, 2.01, 25.02], [0.0, 0.0, 24.87], [2.15, 8.21, 25.29], [2.07, 6.23, 7.23], [2.07, 0.0, 7.56], [4.15, 6.23, 7.29], [8.31, 4.15, 7.82], [2.08, 8.31, 9.65], [4.15, 8.31, 10.03], [2.08, 6.23, 10.09], [8.31, 6.23, 10.42], [4.16, 8.31, 12.16], [4.16, 6.23, 12.53], [2.08, 8.31, 12.53], [2.08, 6.23, 12.9], [4.16, 6.23, 14.66], [2.08, 6.23, 15.03], [4.16, 8.31, 15.03], [2.08, 4.16, 15.4], [2.08, 6.23, 17.15], [2.08, 8.31, 17.52], [4.16, 6.23, 17.52], [0.0, 4.16, 17.89], [2.08, 8.31, 19.65], [4.16, 8.31, 20.02], [2.08, 6.23, 20.02], [0.0, 6.23, 20.39], [4.16, 0.0, 22.2], [4.13, 6.24, 22.46], [2.06, 8.29, 22.69], [2.01, 6.24, 22.84], [4.08, 6.23, 24.57], [2.06, 6.1, 25.02], [8.31, 4.16, 24.45], [2.17, 4.05, 24.94], [6.23, 2.08, 7.23], [6.23, 4.16, 7.56], [8.31, 2.08, 7.29], [4.15, 8.31, 7.82], [6.23, 4.16, 9.65], [8.31, 4.16, 10.03], [6.23, 2.08, 10.09], [4.15, 2.08, 10.42], [8.31, 4.16, 12.16], [8.31, 2.08, 12.53], [6.23, 4.16, 12.53], [6.23, 2.08, 12.9], [8.31, 2.08, 14.66], [6.23, 2.08, 15.03], [8.31, 4.16, 15.03], [6.23, 0.0, 15.4], [6.23, 2.08, 17.15], [6.23, 4.16, 17.52], [8.31, 2.08, 17.52], [4.16, 0.0, 17.89], [6.23, 4.16, 19.65], [8.31, 4.16, 20.02], [6.23, 2.08, 20.02], [4.16, 2.08, 20.39], [0.0, 4.16, 22.26], [0.03, 2.05, 22.52], [6.25, 4.18, 22.72], [6.3, 2.07, 22.84], [0.07, 2.12, 24.96], [6.25, 2.21, 25.02], [4.16, 8.31, 24.45], [6.17, 0.1, 25.29], [6.23, 6.23, 7.23], [6.23, 0.0, 7.56], [8.31, 6.23, 7.29], [4.15, 4.15, 7.82], [6.23, 8.31, 9.65], [8.31, 8.31, 10.03], [6.23, 6.23, 10.09], [4.15, 6.23, 10.42], [8.31, 8.31, 12.16], [8.31, 6.23, 12.53], [6.23, 8.31, 12.53], [6.23, 6.23, 12.9], [8.31, 6.23, 14.66], [6.23, 6.23, 15.03], [8.31, 8.31, 15.03], [6.23, 4.16, 15.4], [6.23, 6.23, 17.15], [6.23, 8.31, 17.52], [8.31, 6.23, 17.52], [4.16, 4.16, 17.89], [6.23, 8.31, 19.65], [8.31, 8.31, 20.02], [6.23, 6.23, 20.02], [4.16, 6.23, 20.39], [0.0, 0.0, 22.19], [8.28, 6.26, 22.52], [6.25, 0.03, 22.69], [6.23, 6.31, 22.84], [8.24, 6.19, 24.97], [6.07, 6.3, 25.02], [4.16, 4.16, 24.27], [6.14, 4.26, 24.94], [5.82, 4.99, 37.75], [3.33, 5.82, 37.75], [4.99, 6.65, 35.85], [4.16, 4.16, 35.82], [5.82, 4.99, 33.82], [3.33, 5.82, 33.81], [4.98, 6.62, 31.76], [4.16, 4.16, 31.79], [5.81, 4.98, 29.72], [3.34, 5.81, 29.73], [5.7, 6.21, 27.09], [4.16, 4.16, 27.6], [7.49, 1.66, 37.75], [4.99, 2.49, 37.75], [6.65, 3.33, 35.85], [5.82, 0.83, 35.82], [7.48, 1.66, 33.82], [4.99, 2.5, 33.81], [6.63, 3.34, 31.75], [5.84, 0.84, 31.82], [7.41, 1.64, 29.75], [4.98, 2.51, 29.73], [6.22, 2.56, 27.11], [5.47, 0.37, 27.82], [2.5, 3.32, 37.75], [0.0, 4.16, 37.75], [1.66, 4.99, 35.85], [0.83, 2.49, 35.82], [2.5, 3.33, 33.82], [0.0, 4.16, 33.81], [1.69, 4.98, 31.75], [0.83, 2.48, 31.81], [2.51, 3.33, 29.72], [0.0, 4.16, 29.94], [2.1, 5.76, 27.11], [0.39, 2.84, 27.76], [4.16, 0.0, 37.75], [1.66, 0.83, 37.75], [3.33, 1.66, 35.85], [2.5, 7.48, 35.82], [4.16, 0.0, 33.82], [1.66, 0.83, 33.81], [3.33, 1.69, 31.76], [2.48, 7.48, 31.82], [4.16, 0.0, 29.98], [1.63, 0.91, 29.76], [2.61, 2.1, 27.09], [2.85, 7.94, 27.82], [0.84, 6.65, 37.75], [6.65, 7.48, 37.75], [0.0, 0.0, 35.85], [7.48, 5.82, 35.82], [0.83, 6.65, 33.82], [6.65, 7.48, 33.81], [0.0, 0.0, 31.72], [7.48, 5.83, 31.81], [0.91, 6.67, 29.75], [6.68, 7.41, 29.76], [0.0, 0.0, 27.87], [7.93, 5.48, 27.76]], "largest_force_eV_per_A": 0.059}, "run_times": ["structure search with the learned potential PET-MAD and D3 (188 atoms): 405 s on 16 vCPUs (AMD EPYC).", "r²SCAN+rVV10 potentials and edges of a bulk crystal in our DFT code (8 atoms): 4 s on 16 vCPUs (AMD EPYC).", "HSE06 band edges of a bulk crystal in our DFT code (8 atoms): 4 s on 16 vCPUs (AMD EPYC).", "r²SCAN+rVV10 relaxation of a slab in our DFT code, 5 runs (60 to 188 atoms): 30 to 713 s each on 16 vCPUs (AMD EPYC, Intel Xeon).", "r²SCAN+rVV10 single point of a slab in our DFT code, 5 runs (60 to 188 atoms): 47 to 979 s each on 16 vCPUs (AMD EPYC, Intel Xeon)."]}